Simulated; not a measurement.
{"formula": "Ba3La2MoO9", "space_group": "P-3m1", "property": "orbital make-up of the electronic states", "method": {"name": "r²SCAN, with Löwdin's projections of the states", "program": "our DFT code", "known_error": "In our tests on 61 crystals, our DFT code and VASP agreed within 0.05 eV on a centre and 1 point on a share nine times in ten, but another choice of orbitals often changes a share by 10 to 60% of itself, and typically moves a centre by 0.1 eV, or by 0.3 for an early metal's d and 0.7 for a metal's p."}, "notes": ["Our DFT code projects the states on free atoms' orbitals, made orthogonal by Löwdin's method, and our own script averages over energy, so counts and shares are approximate.", "A shell's centre is the mean energy of the middle 80% of its filled states, over all its element's atoms, and its marks are the means around their 10% and 90% points. Its count includes its share of the bonds, so a formally empty shell has one too.", "What a shell has below the lowest energy that is counted, as in the 2s bands of N, O and F, is left out, so its count can be short.", "Energies are from the valence-band top, and states are counted down to −12 eV, or −17 for Ba 5p. A shell may have gaps between its marks, so its centre is a mean and needn't be a level. Weight in a distant band can pull a mark far out, and the centre too.", "The shares of the highest filled and the lowest empty state are means over any states that are degenerate with them. Those within 0.3 eV can differ, since a flatter band nearby can outweigh that state.", "The rest of the states lies in shells that aren't named, such as most elements' outer s, or in no orbital, as between the atoms. Most metals' empty p shells aren't projected on, so their neighbours' counts and shares take in part of that weight.", "The empty d shell of Ba is projected on for the shares, and not for the counts.", "The d shells of Ba and La are wide enough to take in part of the neighbours' states, so their weight in the filled states can be too high.", "The f shell of La is empty in the free atom, so its count is mixed in from other states, and its weight in the filled states depends much on the projection.", "These states are calculated without spin–orbit coupling, which would split Ba 5p.", "The remaining notes are on the crystal's structure and ground state.", "The gap in r²SCAN is typically 20 to 30% too narrow, by our tests."], "values": {"filled_shells": {"Ba 5p": {"electrons_per_atom": 5.9, "centre_eV": -11.67, "lower_mark_eV": -11.9, "upper_mark_eV": -11.4}, "La 5d": {"electrons_per_atom": 1.4, "centre_eV": -2.08, "lower_mark_eV": -5.7, "upper_mark_eV": -0.9}, "La 4f": {"electrons_per_atom": 0.3, "centre_eV": -0.9, "lower_mark_eV": -2.7, "upper_mark_eV": -0.1}, "Mo 4d": {"electrons_per_atom": 3.3, "centre_eV": -4.18, "lower_mark_eV": -4.5, "upper_mark_eV": -3.8}, "O 2p": {"electrons_per_atom": 4.9, "centre_eV": -1.59, "lower_mark_eV": -4.0, "upper_mark_eV": -0.3}}, "shares_within_0.3_eV_of_the_valence_band_top_percent": {"O 2p": 86, "La 4f": 3, "Ba 5d": 2, "La 5d": 1, "the rest": 8}, "shares_within_0.3_eV_of_the_conduction_band_bottom_percent": {"Mo 4d": 55, "O 2p": 21, "La 5d": 9, "Ba 5d": 8, "La 4f": 1, "the rest": 5}, "shares_of_the_highest_filled_state_percent": {"O 2p": 83, "La 4f": 4, "Ba 5d": 1, "La 5d": 1, "the rest": 11}, "shares_of_the_lowest_empty_state_percent": {"Mo 4d": 56, "O 2p": 15, "La 5d": 13, "Ba 5d": 9, "La 4f": 1, "the rest": 6}}, "structure": {"cell": {"a": 6.303, "c": 7.527}, "sites": [["Ba", "1a", 0, 0, 0], ["Ba", "2d", "1/3", "2/3", 0.2968], ["La", "2d", "1/3", "2/3", 0.8124], ["Mo", "1b", 0, 0, 0.5], ["O", "3e", 0.5, 0, 0], ["O", "6i", 0.1433, 0.8567, 0.6482]], "relaxed_in": "r²SCAN", "starting_structure": "a guess, made by putting other elements into another crystal's structure, and relaxing or resizing it with learned potentials"}, "ground_state": {"method": "r²SCAN", "program": "our DFT code", "energy_above_hull_meV_per_atom": 94, "magnetic_order": "none"}, "notes_on_the_results": {"notes": ["The highest energy at which Ba 5p holds most of the states is −11.38 eV, and the next band begins 6.75 eV above that."]}, "run_times": {"this_property": ["Our DFT code, r²SCAN single point with density of states, 2 runs (15 atoms, 100 k-points, 800-point k-mesh for the density of states): 21 s each on 16 vCPUs (AMD EPYC).", "Of these, the runs added for the analysis of the shells (methods run: r²SCAN) used 5.6 vCPU-minutes.", "Of these, the runs added for the analysis of the band edges (methods run: r²SCAN) used 5.6 vCPU-minutes.", "A calculation may also rest on runs that weren't added for it."]}}